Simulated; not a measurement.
{"formula": "PdIrTe4", "space_group": "P2/m", "property": "orbital make-up of the electronic states", "method": {"name": "r²SCAN+rVV10, with Löwdin's projections of the states", "program": "our DFT code", "known_error": "In our tests on 61 crystals, our DFT code and VASP agreed within 0.05 eV on a centre and 1 point on a share nine times in ten, but another choice of orbitals often changes a share by 10 to 60% of itself, and typically moves a centre by 0.1 eV, or by 0.3 for an early metal's d and 0.7 for a metal's p."}, "notes": ["Our DFT code projects the states on free atoms' orbitals, made orthogonal by Löwdin's method, and our own script averages over energy, so counts and shares are approximate.", "A shell's centre is the mean energy of the middle 80% of its filled states, over all its element's atoms, and its marks are the means around their 10% and 90% points. Its count includes its share of the bonds, so a formally empty shell has one too.", "Energies are from the Fermi level, and states are counted down to −12 eV, or −17 for Te 5s and Te 5p. A shell may have gaps between its marks, so its centre is a mean and needn't be a level. Weight in a distant band can pull a mark far out, and the centre too.", "Densities of states are of both spins, and are converged to about 5%, except beside narrow peaks and in dips. Those at the Fermi level are averaged over about 0.1 eV, so beside a steep edge they take in its tail.", "The rest of the states lies in shells that aren't named, such as most elements' outer s, or in no orbital, as between the atoms. Most metals' empty p shells aren't projected on, so their neighbours' counts and shares take in part of that weight.", "These states are calculated without spin–orbit coupling, which would split Ir 5d and Te 5p."], "values": {"filled_shells": {"Pd 4d": {"electrons_per_atom": 9.1, "centre_eV": -3.68, "lower_mark_eV": -5.3, "upper_mark_eV": -2.1}, "Ir 5d": {"electrons_per_atom": 8.1, "centre_eV": -2.88, "lower_mark_eV": -5.2, "upper_mark_eV": -1.0}, "Te 5s": {"electrons_per_atom": 1.9, "centre_eV": -11.6, "lower_mark_eV": -12.9, "upper_mark_eV": -6.9}, "Te 5p": {"electrons_per_atom": 4.1, "centre_eV": -3.41, "lower_mark_eV": -5.9, "upper_mark_eV": -0.7}}, "states_at_the_fermi_level_per_eV_per_atom": 0.33, "mean_states_per_eV_per_atom_in_ranges_from_the_fermi_level": {"−1.5 to 0 eV": 0.65, "−0.3 to 0 eV": 0.42, "0 to 0.3 eV": 0.27, "0 to 1.5 eV": 0.4}, "shares_at_the_fermi_level_percent": {"Te 5p": 71, "Ir 5d": 13, "Pd 4d": 8, "Te 5s": 3, "the rest": 5}, "states_at_the_fermi_level_per_eV_per_atom_of_its_element": {"Pd 4d": 0.16, "Ir 5d": 0.25, "Te 5s": 0.016, "Te 5p": 0.35}}, "structure": {"cell": {"a": 5.288, "b": 4.011, "c": 6.95, "beta": 91.17}, "sites": [["Pd", "1a", 0, 0, 0], ["Ir", "1f", 0, 0.5, 0.5], ["Te", "2m", 0.2611, 0, 0.3502], ["Te", "2n", 0.2495, 0.5, 0.8333]], "relaxed_in": "r²SCAN+rVV10", "starting_structure": "a guess, made by putting other elements into another crystal's structure, and relaxing or resizing it with learned potentials"}, "ground_state": {"method": "r²SCAN+rVV10", "program": "our DFT code", "energy_above_hull_meV_per_atom": 1, "magnetic_order": "none"}, "notes_on_the_results": {"notes": ["Within 1.5 eV of the Fermi level the density of states, per eV and atom and averaged over about 0.1 eV, is highest (0.86) at −1.05 eV. Within 1.5 eV of the Fermi level it is lowest (0.25) at +0.45 eV."]}, "run_times": {"this_property": ["Our DFT code, r²SCAN+rVV10 single point with density of states (6 atoms, 315 k-points, 2,080-point k-mesh for the density of states): 26 s on 16 vCPUs (AMD EPYC)."]}}